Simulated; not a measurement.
{"material": "Fm-3m Rb₂PbCl₆(111) on P-3m1 Li₂CeN₂(0001)", "family": "junctions of semiconductors and insulators", "design": {"substrate": "Li2CeN2", "film": "Rb2PbCl6", "fit": 1}, "method": "One abrupt interface between two stoichiometric slabs in vacuum, at 0 K, with the film strained to the substrate. Indices are on the axes of each space group's standard setting. Each crystal was relaxed beforehand in r²SCAN+rVV10 in VASP. The learned potential PET-MAD ranked its faces and endings, and with D3 chose the arrangement, and but for magnetic metals and some other magnets set the film's thinning and inner displacements and each slab's far face, which DFT holds as they are. r²SCAN+rVV10 in our DFT code (PAW, 480 eV, dipole correction) relaxed up to 6 Å on each side of the interface, and the same atoms of each slab alone, for up to three pairs of endings. The values are those of the pair with the highest work of separation less the cost of its two cuts, which is the potential's less what the bare slabs gain in DFT. Band edges are those of the unstrained bulk crystals in HSE06, plus any spin–orbit shift from r²SCAN in VASP, lined up by the atoms' potentials in each slab's middle, and followed to the interface along any field there.", "check_against_measurements": {"summary": "The valence offsets were compared with published measurements on 103 pairs, whatever face was measured, and the conduction offsets on 40, many of them derived from measured gaps. They were 0.91 and 0.93 eV off (root mean square). Half of the valence offsets were within 0.38 eV, but 19 missed by over 1 eV, and the worst by 3.9 eV. Sorted afterwards, those with a face that is said to be made neutral by a partly filled plane, or with a warning of a field, did no better than predicting no change, and those with a gap of over 6 eV were about 1.2 eV off. The work and the dipole are unchecked. About a fifth of the library was added after this comparison: most of its magnets, ordered alloys and semimetals, every crystal of over 24 atoms, and those with Pr, Nd or a noble gas.", "properties": {"valence offset": {"bar": "missed, with a mean error in a change of 0.92 eV, against a bar of 0.35 and 1.76 for predicting no change", "least_change_taken_as_resolved": "0.95 eV"}, "conduction offset": {"bar": "missed, with a mean error in a change of 0.70 eV, against a bar of 0.35 and 1.42 for predicting no change", "least_change_taken_as_resolved": "0.95 eV"}}}, "known_limit": "Our DFT code often warns that a k-mesh, which is shifted off Γ, lacks the crystal's symmetry. For 107 bulk crystals with that warning, the HSE06 gaps were within 0.1 eV of VASP's. Its effect on the slabs is untested.", "warnings": ["Nothing tests how far the two crystals would react in time, or whether this interface could be grown. Other faces, endings or oxygen contents can give very different values."], "caution": "Some of these results are doubtful; see the notes after them.", "substrate": {"formula": "Li2CeN2", "space_group": "P-3m1", "lattice_lengths_A": [3.569, 3.569, 5.428], "face": "(0001)", "cells_in_the_ending": 1, "outer_planes_before_relaxing": "Li, N at 0.9 Å, Ce at 2.1 Å", "on_the_relaxed_bare_face": "each element's outermost atom lies at a depth of 0.0 Å for Li, 0.9 Å for N and 2.1 Å for Ce", "hse06_gap_eV": 2.68, "r2scan_rvv10_gap_without_spin_orbit_coupling_eV": 1.44, "spin_orbit_coupling_included": true, "bare_ionisation_energy_eV": 3.28, "bare_electron_affinity_eV": 0.61}, "film": {"formula": "Rb2PbCl6", "space_group": "Fm-3m", "lattice_lengths_A": [10.141, 10.141, 10.141], "face": "(111)", "cells_in_the_ending": 1, "outer_planes_before_relaxing": "RbCl₃, Pb at 1.5 Å, RbCl₃ at 2.9 Å", "on_the_relaxed_bare_face": "each element's outermost atom lies at a depth of 0.0 Å for Cl, 0.2 Å for Rb and 1.4 Å for Pb", "note": "The lattice lengths are the unstrained crystal's, and the bare levels the strained film's.", "hse06_gap_eV": 2.28, "r2scan_rvv10_gap_without_spin_orbit_coupling_eV": 1.46, "spin_orbit_coupling_included": true, "bare_ionisation_energy_eV": 7.83, "bare_electron_affinity_eV": 5.55}, "fit": "1 cell of Rb₂PbCl₆(111) on 4 of Li₂CeN₂(0001), with [1-10] along [11-20], in 44.1 Å² and 136 atoms; the film is strained by −0.4% and −0.4% in the plane and +0.5% along its normal", "values": {"valence_offset_eV": -1.47, "conduction_offset_eV": -1.87, "work_of_separation_J_per_m2": 1.23, "shortest_distance_across_A": 2.36, "interface_dipole_eV": 3.07, "alignment": "staggered (type II), with the lower conduction edge in Rb₂PbCl₆ and the higher valence edge in Li₂CeN₂"}, "standard_errors": {"valence_offset_eV": 0.2, "conduction_offset_eV": 0.2, "interface_dipole_eV": 0.2}, "definitions": {"valence_offset_eV": "The film's valence edge less the substrate's.", "conduction_offset_eV": "The film's conduction edge less the substrate's.", "work_of_separation_J_per_m2": "The energy to part the interface into two relaxed slabs, with the film still strained.", "shortest_distance_across_A": "The shortest distance between an atom of the substrate and one of the film.", "interface_dipole_eV": "How far joining raises the film's levels against the substrate's, from where a common vacuum level puts them.", "standard_errors": "Rough allowances for tied endings, a field in a slab, charge in r²SCAN's bands or a semimetal's gap on the k-mesh. They aren't statistical, and leave out the method's own error."}, "search": ["the learned potential PET-MAD, with D3's dispersion, relaxed 32 placings, and has a work of separation of 2.04 J/m² for this one", "Li₂CeN₂ ends, before relaxing and in one cell of its face, in Li, N at 0.9 Å, Ce at 2.1 Å", "Rb₂PbCl₆ ends, before relaxing and in one cell of its face, in RbCl₃, Pb at 1.5 Å, RbCl₃ at 2.9 Å"], "other_endings": [], "bonding": "shortest distance across 2.36 Å (Cl–Li, the film's atom first); contacts within 1.17 times their covalent radii and 0.7 Å of both atoms' shortest: Cl–Li 20.4 per nm² at 2.36–2.48 Å", "structure": {"cell_A": [[7.139, 0.0, 0.0], [-3.569, 6.182, 0.0], [0.0, 0.0, 64.0]], "symbols": "Li N Ce N Li Li N Ce N Li Li N Ce N Li Li N Ce N Li Li N Ce N Li Li N Ce N Li Li N Ce N Li Li N Ce N Li Li N Ce N Li Li N Ce N Li Li N Ce N Li Li N Ce N Li Li N Ce N Li Li N Ce N Li Li N Ce N Li Li N Ce N Li Li N Ce N Li Li N Ce N Li Li N Ce N Li Li N Ce N Li Rb Cl Cl Cl Pb Cl Cl Cl Rb Rb Cl Cl Cl Pb Cl Cl Cl Rb Rb Cl Cl Cl Pb Cl Cl Cl Rb Rb Cl Cl Cl Pb Cl Cl Cl Rb", "substrate_atoms": 100, "positions_from_the_learned_potential_A": [[1.79, 1.03, 7.24], [0.0, 2.06, 8.1], [0.01, 0.0, 9.36], [1.79, 1.03, 10.58], [-0.0, 2.06, 11.49], [1.78, 1.03, 12.58], [-0.0, 2.06, 13.48], [0.0, 0.0, 14.72], [1.78, 1.03, 15.95], [-0.0, 2.06, 16.86], [1.78, 1.03, 18.0], [-0.0, 2.06, 18.91], [0.0, 0.0, 20.15], [1.78, 1.03, 21.38], [-0.0, 2.06, 22.29], [1.78, 1.03, 23.43], [-0.0, 2.06, 24.34], [0.0, 0.0, 25.58], [1.78, 1.03, 26.81], [-0.0, 2.06, 27.72], [1.79, 1.03, 28.84], [0.02, 2.08, 29.69], [3.58, 6.14, 30.97], [1.78, 1.03, 32.05], [0.16, 1.53, 33.47], [0.01, 4.12, 7.24], [-1.78, 5.15, 8.1], [-1.78, 3.1, 9.36], [0.0, 4.12, 10.58], [-1.78, 5.15, 11.49], [-0.0, 4.12, 12.58], [-1.78, 5.15, 13.48], [-1.78, 3.09, 14.72], [-0.0, 4.12, 15.95], [-1.78, 5.15, 16.86], [-0.0, 4.12, 18.0], [-1.78, 5.15, 18.91], [-1.78, 3.09, 20.15], [-0.0, 4.12, 21.38], [-1.78, 5.15, 22.29], [-0.0, 4.12, 23.43], [-1.78, 5.15, 24.34], [-1.78, 3.09, 25.58], [-0.0, 4.12, 26.81], [-1.78, 5.15, 27.72], [-0.02, 4.13, 28.85], [-1.81, 5.15, 29.69], [-1.78, 3.09, 31.03], [-0.06, 4.25, 31.98], [-1.43, 5.54, 33.46], [5.36, 1.03, 7.24], [3.57, 2.06, 8.1], [3.58, 0.0, 9.36], [5.36, 1.03, 10.58], [3.57, 2.06, 11.49], [5.35, 1.03, 12.58], [3.57, 2.06, 13.48], [3.57, 0.0, 14.72], [5.35, 1.03, 15.95], [3.57, 2.06, 16.86], [5.35, 1.03, 18.0], [3.57, 2.06, 18.91], [3.57, 0.0, 20.15], [5.35, 1.03, 21.38], [3.57, 2.06, 22.29], [5.35, 1.03, 23.43], [3.57, 2.06, 24.34], [3.57, 0.0, 25.58], [5.35, 1.03, 26.81], [3.57, 2.06, 27.72], [5.36, 1.05, 28.85], [3.58, 2.03, 29.69], [3.6, 0.03, 30.97], [5.5, 1.02, 31.98], [3.03, 2.16, 33.46], [3.58, 4.12, 7.24], [1.79, 5.15, 8.1], [1.79, 3.1, 9.36], [3.57, 4.12, 10.58], [1.78, 5.15, 11.49], [3.57, 4.12, 12.58], [1.78, 5.15, 13.48], [1.78, 3.09, 14.72], [3.57, 4.12, 15.95], [1.78, 5.15, 16.86], [3.57, 4.12, 18.0], [1.78, 5.15, 18.91], [1.78, 3.09, 20.15], [3.57, 4.12, 21.38], [1.78, 5.15, 22.29], [3.57, 4.12, 23.43], [1.78, 5.15, 24.34], [1.78, 3.09, 25.58], [3.57, 4.12, 26.81], [1.78, 5.15, 27.72], [3.58, 4.11, 28.85], [1.78, 5.15, 29.69], [1.74, 3.1, 30.97], [3.48, 4.0, 31.98], [1.78, 5.13, 33.61], [1.79, 5.13, 56.49], [3.6, 2.06, 56.75], [-0.02, 2.07, 56.74], [-1.8, 5.1, 56.76], [1.79, 1.01, 55.34], [-3.56, 6.17, 53.82], [-0.01, 6.16, 53.82], [1.8, 3.06, 53.81], [5.36, 3.07, 53.76], [1.79, 1.01, 50.86], [0.01, 4.1, 50.85], [3.57, 4.11, 50.85], [5.36, 1.01, 50.85], [5.36, 3.07, 49.39], [3.57, 2.04, 47.92], [0.0, 2.03, 47.92], [-1.78, 5.14, 47.92], [1.79, 5.13, 47.91], [5.36, 3.07, 44.98], [3.58, 6.16, 44.97], [0.0, 6.17, 44.96], [1.79, 3.07, 44.97], [1.79, 5.13, 43.5], [-0.0, 4.1, 42.04], [3.57, 4.09, 42.04], [5.36, 1.02, 42.04], [1.79, 1.01, 42.03], [1.79, 5.14, 39.36], [3.44, 2.34, 38.86], [-0.18, 1.78, 38.87], [-1.46, 5.11, 38.87], [1.79, 1.01, 37.31], [3.81, 5.7, 34.84], [3.84, 0.43, 34.83], [1.26, 3.1, 34.85], [5.36, 3.08, 36.43]], "relaxed_positions_A": [[1.79, 1.03, 7.24], [0.0, 2.06, 8.1], [0.01, 0.0, 9.36], [1.79, 1.03, 10.58], [-0.0, 2.06, 11.49], [1.78, 1.03, 12.58], [0.0, 2.06, 13.48], [0.0, 0.0, 14.72], [1.78, 1.03, 15.95], [0.0, 2.06, 16.86], [1.78, 1.03, 18.0], [0.0, 2.06, 18.91], [0.0, 0.0, 20.15], [1.78, 1.03, 21.38], [0.0, 2.06, 22.29], [1.78, 1.03, 23.43], [0.0, 2.06, 24.34], [0.0, 0.0, 25.58], [1.78, 1.03, 26.81], [0.0, 2.06, 27.72], [1.79, 1.03, 28.86], [0.03, 2.1, 29.73], [3.59, 6.14, 31.0], [1.78, 1.03, 32.13], [0.15, 1.45, 33.55], [0.01, 4.12, 7.24], [-1.78, 5.15, 8.1], [-1.78, 3.1, 9.36], [0.0, 4.12, 10.58], [-1.78, 5.15, 11.49], [0.0, 4.12, 12.58], [-1.78, 5.15, 13.48], [-1.78, 3.09, 14.72], [0.0, 4.12, 15.95], [-1.78, 5.15, 16.86], [0.0, 4.12, 18.0], [-1.78, 5.15, 18.91], [-1.78, 3.09, 20.15], [0.0, 4.12, 21.38], [-1.78, 5.15, 22.29], [0.0, 4.12, 23.43], [-1.78, 5.15, 24.34], [-1.78, 3.09, 25.58], [0.0, 4.12, 26.81], [-1.78, 5.15, 27.72], [-0.01, 4.11, 28.87], [-1.84, 5.15, 29.73], [-1.79, 3.09, 31.12], [-0.09, 4.32, 32.08], [-1.34, 5.58, 33.55], [5.36, 1.03, 7.24], [3.57, 2.06, 8.1], [3.58, 0.0, 9.36], [5.36, 1.03, 10.58], [3.57, 2.06, 11.49], [5.35, 1.03, 12.58], [3.57, 2.06, 13.48], [3.57, 0.0, 14.72], [5.35, 1.03, 15.95], [3.57, 2.06, 16.86], [5.35, 1.03, 18.0], [3.57, 2.06, 18.91], [3.57, 0.0, 20.15], [5.35, 1.03, 21.38], [3.57, 2.06, 22.29], [5.35, 1.03, 23.43], [3.57, 2.06, 24.34], [3.57, 0.0, 25.58], [5.35, 1.03, 26.81], [3.57, 2.06, 27.72], [5.35, 1.04, 28.87], [3.59, 2.02, 29.73], [3.59, 0.04, 31.01], [5.57, 1.0, 32.07], [2.96, 2.22, 33.55], [3.58, 4.12, 7.24], [1.79, 5.15, 8.1], [1.79, 3.1, 9.36], [3.57, 4.12, 10.58], [1.78, 5.15, 11.49], [3.57, 4.12, 12.58], [1.78, 5.15, 13.48], [1.78, 3.09, 14.72], [3.57, 4.12, 15.95], [1.78, 5.15, 16.86], [3.57, 4.12, 18.0], [1.78, 5.15, 18.91], [1.78, 3.09, 20.15], [3.57, 4.12, 21.38], [1.78, 5.15, 22.29], [3.57, 4.12, 23.43], [1.78, 5.15, 24.34], [1.78, 3.09, 25.58], [3.57, 4.12, 26.81], [1.78, 5.15, 27.72], [3.58, 4.11, 28.87], [1.78, 5.15, 29.72], [1.74, 3.09, 31.0], [3.42, 3.94, 32.08], [1.79, 5.14, 33.63], [1.79, 5.14, 56.44], [3.6, 2.06, 56.7], [-0.02, 2.07, 56.69], [-1.8, 5.11, 56.71], [1.79, 1.02, 55.28], [-3.56, 6.18, 53.76], [-0.01, 6.17, 53.76], [1.8, 3.06, 53.76], [5.36, 3.08, 53.71], [1.79, 1.02, 50.81], [0.01, 4.11, 50.8], [3.57, 4.11, 50.8], [5.36, 1.01, 50.8], [5.36, 3.08, 49.33], [3.57, 2.04, 47.87], [0.0, 2.04, 47.87], [-1.78, 5.14, 47.87], [1.79, 5.14, 47.86], [5.36, 3.08, 44.93], [3.58, 6.17, 44.92], [0.0, 6.17, 44.91], [1.79, 3.07, 44.92], [1.79, 5.14, 43.45], [-0.0, 4.11, 41.99], [3.57, 4.1, 41.99], [5.36, 1.02, 41.99], [1.79, 1.01, 41.98], [1.79, 5.14, 39.32], [3.45, 2.3, 38.91], [-0.16, 1.82, 38.91], [-1.5, 5.12, 38.91], [1.79, 1.02, 37.33], [3.86, 5.62, 34.9], [3.9, 0.52, 34.9], [1.16, 3.11, 34.91], [5.35, 3.08, 36.5]], "largest_force_eV_per_A": 0.032}, "notes_on_the_results": {"warnings": ["In r²SCAN's narrower gaps the two crystals' bands overlap, so charge that passes between them may make the offsets too small.", "The joined cell has rearranged, moving an atom of Cl in Rb₂PbCl₆ by 1.4 Å, and another search could end elsewhere."]}, "run_times": ["structure search with the learned potential PET-MAD and D3 (136 atoms): 206 s on 16 vCPUs (AMD EPYC).", "r²SCAN+rVV10 potentials and edges of a bulk crystal in our DFT code (5 atoms): 5 s on 16 vCPUs (Intel Xeon).", "HSE06 band edges of a bulk crystal in our DFT code (5 atoms): 19 s on 16 vCPUs (AMD EPYC).", "r²SCAN+rVV10 potentials and edges of a bulk crystal in our DFT code (9 atoms): 5 s on 16 vCPUs (AMD EPYC).", "HSE06 band edges of a bulk crystal in our DFT code (9 atoms): 6 s on 16 vCPUs (AMD EPYC).", "r²SCAN+rVV10 relaxation of a slab in our DFT code, 2 runs (100 to 136 atoms): 3,986 to 21,586 s each on 16 vCPUs (Intel Xeon).", "r²SCAN+rVV10 single point of a slab in our DFT code, 2 runs (100 to 136 atoms): 626 to 4,131 s each on 16 vCPUs (Intel Xeon).", "r²SCAN+rVV10 relaxation of a slab in our DFT code (36 atoms): 89 s on 16 vCPUs (Intel Xeon).", "r²SCAN+rVV10 single point of a slab in our DFT code (36 atoms): 39 s on 16 vCPUs (Intel Xeon)."]}